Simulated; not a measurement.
{"formula": "FeAl2S4", "space_group": "Fd-3m", "property": "altermagnetism and spin splitting", "method": {"name": "r²SCAN", "program": "dft", "known_error": "Its classing of a given order agreed with a second analysis for all 137 antiferromagnets in our tests, so it is as sure as the calculated order and structure."}, "notes": ["These values belong to the calculated collinear order, which may well not be the real one, and another order would have others.", "In the calculated order, spins are opposed in half of the Fe–Fe pairs at 4.34 Å. The real crystal's pattern can be another.", "The remaining notes are on the crystal's structure and ground state.", "r²SCAN can choose the wrong magnetic order, or give one to a crystal that really has none."], "caution": "The crystal's structure or ground state is in some doubt; see the notes after the results.", "structure": {"origin_choice": 2, "cell": {"a": 10.025}, "sites": [["Fe", "8a", 0.125, 0.125, 0.125], ["Al", "16d", 0.5, 0.5, 0.5], ["S", "32e", 0.2591, 0.2591, 0.2591]], "relaxed_in": "r²SCAN", "starting_structure": "a guess, made by putting other elements into another crystal's structure, and relaxing or resizing it with learned potentials"}, "values": {"is_altermagnet": false, "largest_spin_moment_within_a_sphere_μB": 3.27}, "ground_state": {"method": "r²SCAN", "program": "dft", "energy_above_hull_meV_per_atom": 0, "magnetic_order": "antiferromagnetic"}, "notes_on_the_results": {"notes": ["It isn't an altermagnet, since a translation takes one spin's atoms to the other's, which makes the two spins' bands the same at every k-point. None of the orders that were searched is one.", "The remaining notes are on the crystal's structure and ground state.", "In its magnetic order, a distortion strains the crystal by up to 1.0%, which is averaged out in the structure that is given.", "Without a U, the gap in r²SCAN of a compound with moments on an open d shell can be several times too narrow."]}}